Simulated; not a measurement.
{"formula": "NbMnNi6", "space_group": "P4/mmm", "property": "Bader charges", "method": {"name": "r²SCAN, with Bader's analysis of the density", "program": "our DFT code", "known_error": "In our tests on over 100 crystals, our DFT code's and VASP's mean charges of an element differed by 0.01 e in the median, and by about 0.3 e at most, in perchlorates, where our DFT code's match a calculation with all the electrons."}, "notes": ["Sites are numbered by element in the order of the structure's list, and are given only where an element's atoms differ by 0.05 e or more.", "A Bader charge is not an oxidation state: in a salt it's usually smaller, and in an alloy it also counts how the atoms share the space.", "Our own script averages the atoms' charges, and gives any maximum of the density on a bond between two like atoms of a non-metal or metalloid to those atoms.", "Electrons between the atoms, as in an electride, count as an atom's unless the density has a maximum there.", "The remaining notes are on the crystal's structure and ground state.", "r²SCAN can give a metal moments that are too large, or that the real one lacks, and can choose the wrong order."], "values": {"mean_charges_e": {"Nb": 1.28, "Mn": 0.7, "Ni": -0.33}, "charges_of_unlike_sites_e": {"Ni1": -0.41, "Ni2": -0.23, "Ni3": -0.33}, "mean_basin_volumes_Å3": {"Nb": 12.0, "Mn": 10.3, "Ni": 11.8}}, "structure": {"cell": {"a": 3.606, "c": 7.159}, "sites": [["Nb", "1a", 0, 0, 0], ["Mn", "1b", 0, 0, 0.5], ["Ni", "1c", 0.5, 0.5, 0], ["Ni", "1d", 0.5, 0.5, 0.5], ["Ni", "4i", 0, 0.5, 0.2521]], "relaxed_in": "r²SCAN", "starting_structure": "a guess, made by putting other elements into a known structure and scaling its cell"}, "ground_state": {"method": "r²SCAN", "program": "our DFT code", "energy_above_hull_meV_per_atom": 16, "magnetic_order": "ferromagnetic"}, "run_times": {"this_property": ["Our DFT code, r²SCAN single point with Bader charges (8 atoms, 968 k-points, spin-polarised): 2.5 min on 4 vCPUs (Intel Xeon)."]}}